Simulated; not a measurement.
{"material": "R-3m Ba₃As₂O₈(0001) on I4/mcm TlInSe₂(110)", "family": "junctions of semiconductors and insulators", "design": {"substrate": "TlInSe2", "film": "Ba3As2O8", "fit": 1}, "method": "One abrupt interface between two stoichiometric slabs in vacuum, at 0 K, with the film strained to the substrate. Indices are on the axes of each space group's standard setting. Each crystal was relaxed beforehand in r²SCAN+rVV10 in VASP. The learned potential PET-MAD ranked its faces and endings, and with D3 chose the arrangement, and but for magnetic metals and some other magnets set the film's thinning and inner displacements and each slab's far face, which DFT holds as they are. r²SCAN+rVV10 in our DFT code (PAW, 480 eV, dipole correction) relaxed up to 6 Å on each side of the interface, and the same atoms of each slab alone, for up to three pairs of endings. The values are those of the pair with the highest work of separation less the cost of its two cuts, which is the potential's less what the bare slabs gain in DFT. Band edges are those of the unstrained bulk crystals in HSE06, plus any spin–orbit shift, lined up by the atoms' potentials in each slab's middle, and followed to the interface along any field there. The spin–orbit shifts of TlInSe₂ are HSE06's own, on that build. They're how far the whole zone's edges move, against the mean potential, when the coupling is turned on. The spin–orbit shifts of Ba₃As₂O₈ are from r²SCAN in VASP.", "check_against_measurements": {"summary": "The valence offsets were compared with published measurements on 103 pairs, whatever face was measured, and the conduction offsets on 40, many of them derived from measured gaps. They were 0.91 and 0.93 eV off (root mean square). Half of the valence offsets were within 0.38 eV, but 19 missed by over 1 eV, and the worst by 3.9 eV. Sorted afterwards, those with a face that is said to be made neutral by a partly filled plane, or with a warning of a field, did no better than predicting no change, and those with a gap of over 6 eV were about 1.2 eV off. The work and the dipole are unchecked. About a fifth of the library was added after this comparison: most of its magnets, ordered alloys and semimetals, every crystal of over 24 atoms, and those with Pr, Nd or a noble gas.", "properties": {"valence offset": {"bar": "missed, with a mean error in a change of 0.92 eV, against a bar of 0.35 and 1.76 for predicting no change", "least_change_taken_as_resolved": "0.95 eV"}, "conduction offset": {"bar": "missed, with a mean error in a change of 0.70 eV, against a bar of 0.35 and 1.42 for predicting no change", "least_change_taken_as_resolved": "0.95 eV"}}}, "known_limit": "Our DFT code often warns that a k-mesh, which is shifted off Γ, lacks the crystal's symmetry. For 107 bulk crystals with that warning, the HSE06 gaps were within 0.1 eV of VASP's. Its effect on the slabs is untested.", "warnings": ["Nothing tests how far the two crystals would react in time, or whether this interface could be grown. Other faces, endings or oxygen contents can give very different values."], "caution": "Some of these results are doubtful; see the notes after them.", "substrate": {"formula": "TlInSe2", "space_group": "I4/mcm", "lattice_lengths_A": [8.07, 8.07, 6.866], "face": "(110)", "cells_in_the_ending": 1, "outer_planes_before_relaxing": "Tl, Se at 0.9 Å, In₂Se₂ at 2.9 Å (the cut goes through a plane of Tl₂, and leaves it partly filled, with Tl)", "on_the_relaxed_bare_face": "each element's outermost atom lies at a depth of 0.0 Å for Tl, 0.5 Å for Se and 2.5 Å for In", "hse06_gap_eV": 0.9, "r2scan_rvv10_gap_without_spin_orbit_coupling_eV": 0.93, "spin_orbit_coupling_included": true, "bare_ionisation_energy_eV": 4.58, "bare_electron_affinity_eV": 3.68}, "film": {"formula": "Ba3As2O8", "space_group": "R-3m", "lattice_lengths_A": [5.752, 5.752, 21.204], "face": "(0001)", "cells_in_the_ending": 1, "outer_planes_before_relaxing": "Ba, O₃ at 0.6 Å, As at 1.1 Å, BaO₂ at 2.7 Å", "on_the_relaxed_bare_face": "each element's outermost atom lies at a depth of 0.0 Å for Ba, 0.3 Å for O and 1.0 Å for As", "note": "The lattice lengths are the unstrained crystal's, and the bare levels the strained film's.", "hse06_gap_eV": 6.27, "r2scan_rvv10_gap_without_spin_orbit_coupling_eV": 5.1, "spin_orbit_coupling_included": true, "bare_ionisation_energy_eV": 5.77, "bare_electron_affinity_eV": -0.5}, "fit": "4 cells of Ba₃As₂O₈(0001) on 3 of TlInSe₂(110), with [11-20] along [1-10], in 117.5 Å² and 252 atoms; the film is strained by +3.4% and −0.8% in the plane and −0.5% along its normal", "values": {"valence_offset_eV": -2.61, "conduction_offset_eV": 2.76, "work_of_separation_J_per_m2": 0.39, "shortest_distance_across_A": 2.66, "interface_dipole_eV": -1.42, "alignment": "straddling (type I), with the lower conduction edge in TlInSe₂ and the higher valence edge in TlInSe₂"}, "standard_errors": {}, "definitions": {"valence_offset_eV": "The film's valence edge less the substrate's.", "conduction_offset_eV": "The film's conduction edge less the substrate's.", "work_of_separation_J_per_m2": "The energy to part the interface into two relaxed slabs, with the film still strained.", "shortest_distance_across_A": "The shortest distance between an atom of the substrate and one of the film.", "interface_dipole_eV": "How far joining raises the film's levels against the substrate's, from where a common vacuum level puts them."}, "search": ["the learned potential PET-MAD, with D3's dispersion, relaxed 32 placings, and has a work of separation of 0.37 J/m² for this one", "TlInSe₂ ends, before relaxing and in one cell of its face, in Tl, Se at 0.9 Å, In₂Se₂ at 2.9 Å (the cut goes through a plane of Tl₂, and leaves it partly filled, with Tl)", "Ba₃As₂O₈ ends, before relaxing and in one cell of its face, in Ba, O₃ at 0.6 Å, As at 1.1 Å, BaO₂ at 2.7 Å"], "other_endings": [], "bonding": "shortest distance across 2.66 Å (O–Tl, the film's atom first); contacts within 1.17 times their covalent radii and 0.7 Å of both atoms' shortest: Ba–Se 1.7 per nm² at 3.12–3.83 Å, Ba–Tl 0.9 per nm² at 3.97 Å", "structure": {"cell_A": [[-9.779, 5.884, 0.0], [-0.42, -11.767, 0.0], [0.0, 0.0, 57.6]], "symbols": "Tl Se In In Se Se Se Tl Tl Se In In Se Se Se Tl Tl Se In In Se Se Se Tl Tl Se In In Se Se Se Tl Tl Se In In Se Se Se Tl Tl Se In In Se Se Se Tl Tl Se In In Se Se Se Tl Tl Se In In Se Se Se Tl Tl Se In In Se Se Se Tl Tl Se In In Se Se Se Tl Tl Se In In Se Se Se Tl Tl Se In In Se Se Se Tl Ba O O O As O Ba O As O O O Ba Ba O O O As O Ba O As O O O Ba Ba O O O As O Ba O As O O O Ba Ba O O O As O Ba O As O O O Ba Ba O O O As O Ba O As O O O Ba Ba O O O As O Ba O As O O O Ba Ba O O O As O Ba O As O O O Ba Ba O O O As O Ba O As O O O Ba Ba O O O As O Ba O As O O O Ba Ba O O O As O Ba O As O O O Ba Ba O O O As O Ba O As O O O Ba Ba O O O As O Ba O As O O O Ba", "substrate_atoms": 96, "positions_from_the_learned_potential_A": [[-0.9, -1.53, 7.05], [-9.1, 1.46, 7.56], [-0.29, -5.82, 9.53], [-5.03, -3.01, 9.53], [-5.94, -0.54, 9.55], [-2.5, -2.42, 9.57], [-9.11, 1.46, 11.53], [-2.65, -4.41, 12.42], [-0.88, -1.47, 12.42], [-4.21, -1.47, 13.29], [-5.1, -2.94, 15.28], [-0.21, -5.88, 15.28], [-1.02, -3.39, 15.28], [-7.41, 0.45, 15.28], [-4.21, -1.47, 17.26], [-0.88, -1.47, 18.13], [-2.65, -4.41, 18.13], [-9.1, 1.47, 19.0], [-0.21, -5.88, 20.98], [-8.22, 2.94, 20.98], [-5.91, -0.45, 20.98], [-2.52, -2.49, 20.98], [-9.1, 1.47, 22.96], [-2.65, -4.41, 23.84], [-0.88, -1.47, 23.84], [-4.2, -1.49, 24.72], [-4.98, -2.96, 26.76], [-0.23, -5.93, 26.83], [-1.05, -3.45, 26.8], [-7.44, 0.42, 26.81], [-4.21, -1.44, 28.7], [-0.93, -1.42, 29.65], [-4.44, -7.41, 7.05], [-2.44, 1.46, 7.56], [-3.41, 0.06, 9.53], [-8.15, 2.87, 9.53], [-9.06, 5.35, 9.55], [-6.04, -8.3, 9.57], [-2.45, 1.46, 11.53], [-5.77, 1.47, 12.42], [-4.42, -7.35, 12.42], [-7.33, 4.41, 13.29], [-8.22, 2.94, 15.28], [-3.33, 0.0, 15.28], [-4.14, 2.49, 15.28], [-0.75, 0.45, 15.28], [-7.75, -7.35, 17.26], [-4.42, -7.35, 18.13], [-5.77, 1.47, 18.13], [-2.44, 1.47, 19.0], [-3.33, 0.0, 20.98], [-1.98, -8.83, 20.98], [-9.03, 5.43, 20.98], [-5.64, 3.39, 20.98], [-2.86, -10.3, 22.96], [-5.77, 1.47, 23.84], [-4.42, -7.35, 23.84], [-7.34, 4.38, 24.57], [-8.3, 2.86, 26.48], [-3.41, 0.02, 26.7], [-4.21, 2.5, 26.69], [-1.24, -11.24, 26.65], [-7.39, 4.39, 28.36], [-5.79, 1.66, 29.59], [-7.56, -1.53, 7.05], [-5.98, -4.42, 7.56], [-6.95, -5.82, 9.53], [-1.91, -8.9, 9.53], [-2.82, -6.42, 9.55], [-9.16, -2.42, 9.57], [-5.99, -4.42, 11.53], [-9.31, -4.41, 12.42], [-7.54, -1.47, 12.42], [-1.09, -7.35, 13.29], [-1.98, -8.83, 15.28], [-6.87, -5.88, 15.28], [-7.68, -3.39, 15.28], [-4.29, -5.43, 15.28], [-1.09, -7.35, 17.26], [-7.54, -1.47, 18.13], [-9.31, -4.41, 18.13], [-5.98, -4.41, 19.0], [-6.87, -5.88, 20.98], [-5.1, -2.94, 20.98], [-2.79, -6.33, 20.98], [-9.18, -2.49, 20.98], [-5.98, -4.41, 22.96], [-9.31, -4.41, 23.84], [-7.54, -1.47, 23.84], [-1.08, -7.32, 24.75], [-2.1, -8.73, 26.68], [-6.73, -5.93, 26.49], [-7.57, -3.44, 26.55], [-4.21, -5.44, 26.77], [-1.15, -7.43, 28.74], [-9.2, -4.21, 28.96], [-5.81, -4.13, 50.55], [-3.16, 0.14, 50.07], [-5.65, -1.03, 50.13], [-3.39, -2.61, 50.16], [-4.07, -1.19, 49.54], [-5.81, -4.09, 48.12], [-7.39, -1.16, 48.06], [-4.1, -1.26, 47.84], [-5.83, -4.12, 46.43], [-6.52, 0.42, 45.91], [-9.12, -1.3, 45.87], [-6.52, -2.68, 45.87], [-4.07, -1.18, 45.31], [-7.39, -1.19, 43.68], [-4.94, -2.79, 43.09], [-2.34, -1.07, 43.12], [-4.93, 0.31, 43.12], [-5.84, -4.13, 42.54], [-7.37, -1.15, 41.12], [-4.06, -1.18, 40.98], [-5.65, 1.72, 40.84], [-7.39, -1.18, 39.42], [-8.29, -2.53, 38.87], [-5.79, -1.3, 38.84], [-8.08, 0.26, 38.84], [-5.84, -4.12, 38.28], [-4.06, -1.19, 36.65], [-6.55, 0.17, 35.96], [-8.97, -1.16, 36.1], [-6.6, -2.6, 36.09], [-7.39, -1.23, 35.49], [-3.93, -1.21, 34.08], [-5.77, -4.09, 33.92], [-7.48, -1.36, 33.8], [-4.08, -1.16, 32.39], [-4.69, -2.65, 31.85], [-2.55, -0.83, 31.74], [-5.17, 0.06, 31.92], [-7.45, -1.35, 31.26], [-0.92, -7.07, 50.55], [-8.05, 3.08, 50.07], [-0.76, -3.97, 50.13], [-8.28, 0.33, 50.16], [-8.96, 1.75, 49.54], [-0.92, -7.03, 48.12], [-2.5, -4.11, 48.06], [-8.99, 1.68, 47.84], [-0.94, -7.06, 46.43], [-1.63, -2.53, 45.91], [-4.23, -4.24, 45.87], [-1.63, -5.62, 45.87], [-8.96, 1.77, 45.31], [-2.5, -4.14, 43.68], [-9.83, 0.16, 43.09], [-7.23, 1.87, 43.12], [-9.82, 3.25, 43.12], [-0.95, -7.07, 42.54], [-2.48, -4.09, 41.12], [-8.95, 1.76, 40.98], [-0.76, -1.22, 40.84], [-2.5, -4.12, 39.42], [-3.4, -5.47, 38.87], [-0.9, -4.24, 38.84], [-3.19, -2.68, 38.84], [-0.95, -7.06, 38.28], [-8.95, 1.75, 36.65], [-1.67, -2.8, 35.96], [-4.1, -4.13, 36.08], [-1.73, -5.57, 36.09], [-2.51, -4.19, 35.47], [-8.95, 1.77, 34.02], [-0.84, -7.03, 33.92], [-2.59, -4.35, 33.79], [-9.03, 1.77, 32.32], [-9.62, 0.28, 31.77], [-7.48, 2.06, 31.69], [-0.33, -2.91, 31.78], [-2.66, -4.45, 31.21], [-5.6, 1.76, 50.55], [-3.37, -5.74, 50.07], [-5.86, -6.91, 50.13], [-3.6, -8.49, 50.16], [-4.28, -7.07, 49.54], [-5.6, 1.79, 48.12], [-7.6, -7.05, 48.06], [-4.31, -7.14, 47.84], [-5.62, 1.76, 46.43], [-6.73, -5.47, 45.91], [-8.91, 4.58, 45.87], [-6.31, 3.21, 45.87], [-4.28, -7.06, 45.31], [-7.6, -7.08, 43.68], [-5.15, -8.67, 43.09], [-2.55, -6.96, 43.12], [-5.14, -5.57, 43.12], [-5.63, 1.75, 42.54], [-7.58, -7.03, 41.12], [-4.27, -7.07, 40.98], [-5.86, -4.16, 40.84], [-7.6, -7.06, 39.42], [-8.08, 3.36, 38.87], [-6.0, -7.18, 38.84], [-8.29, -5.62, 38.84], [-5.63, 1.77, 38.28], [-4.27, -7.08, 36.65], [-6.78, -5.71, 36.05], [-8.83, 4.74, 36.11], [-6.48, 3.27, 36.15], [-7.65, -7.09, 35.56], [-4.45, -7.22, 34.15], [-5.71, 1.83, 33.91], [-7.68, -7.19, 33.87], [-4.29, -7.16, 32.48], [-5.05, -8.52, 31.78], [-2.69, -7.13, 31.97], [-5.04, -5.76, 31.88], [-7.48, -6.92, 31.44], [-0.71, -1.18, 50.55], [-8.26, -2.8, 50.07], [-0.97, -9.86, 50.13], [-8.49, -5.55, 50.16], [-9.17, -4.13, 49.54], [-0.71, -1.15, 48.12], [-2.71, -9.99, 48.06], [-9.2, -4.2, 47.84], [-0.73, -1.18, 46.43], [-1.84, -8.41, 45.91], [-4.02, 1.64, 45.87], [-1.42, 0.26, 45.87], [-9.17, -4.12, 45.31], [-2.71, -10.02, 43.68], [-10.04, -5.73, 43.09], [-7.44, -4.01, 43.12], [-10.03, -2.63, 43.12], [-0.74, -1.19, 42.54], [-2.69, -9.97, 41.12], [-9.16, -4.13, 40.98], [-0.97, -7.1, 40.84], [-2.71, -10.0, 39.42], [-3.19, 0.42, 38.87], [-1.11, -10.13, 38.84], [-3.4, -8.56, 38.84], [-0.74, -1.18, 38.28], [-9.16, -4.14, 36.65], [-1.88, -8.64, 36.01], [-3.92, 1.8, 36.05], [-1.57, 0.34, 36.08], [-2.74, -10.02, 35.49], [-9.14, -4.16, 34.15], [-0.82, -1.19, 33.9], [-2.74, -10.08, 33.8], [-9.15, -4.17, 32.48], [-9.92, -5.56, 31.88], [-7.57, -4.13, 31.86], [-9.95, -2.81, 31.86], [-2.61, -9.87, 31.33]], "relaxed_positions_A": [[-0.9, -1.53, 7.05], [-9.1, 1.46, 7.56], [-0.29, -5.82, 9.53], [-5.03, -3.01, 9.53], [-5.94, -0.54, 9.55], [-2.5, -2.42, 9.57], [-9.11, 1.46, 11.53], [-2.65, -4.41, 12.42], [-0.88, -1.47, 12.42], [-4.21, -1.47, 13.29], [-5.1, -2.94, 15.28], [-0.21, -5.88, 15.28], [-1.02, -3.39, 15.28], [-7.41, 0.45, 15.28], [-4.21, -1.47, 17.26], [-0.88, -1.47, 18.13], [-2.65, -4.41, 18.13], [-9.1, 1.47, 19.0], [-0.21, -5.88, 20.98], [-8.22, 2.94, 20.98], [-5.91, -0.45, 20.98], [-2.52, -2.49, 20.98], [-9.1, 1.47, 22.96], [-2.65, -4.41, 23.84], [-0.88, -1.47, 23.84], [-4.21, -1.48, 24.71], [-4.97, -2.97, 26.74], [-0.23, -5.93, 26.8], [-1.06, -3.44, 26.79], [-7.44, 0.42, 26.8], [-4.21, -1.46, 28.7], [-0.9, -1.42, 29.65], [-4.44, -7.41, 7.05], [-2.44, 1.46, 7.56], [-3.41, 0.06, 9.53], [-8.15, 2.87, 9.53], [-9.06, 5.35, 9.55], [-6.04, -8.3, 9.57], [-2.45, 1.46, 11.53], [-5.77, 1.47, 12.42], [-4.42, -7.35, 12.42], [-7.33, 4.41, 13.29], [-8.22, 2.94, 15.28], [-3.33, 0.0, 15.28], [-4.14, 2.49, 15.28], [-0.75, 0.45, 15.28], [-7.75, -7.35, 17.26], [-4.42, -7.35, 18.13], [-5.77, 1.47, 18.13], [-2.44, 1.47, 19.0], [-3.33, 0.0, 20.98], [-1.98, -8.83, 20.98], [-9.03, 5.43, 20.98], [-5.64, 3.39, 20.98], [-2.86, -10.3, 22.96], [-5.77, 1.47, 23.84], [-4.42, -7.35, 23.84], [-7.34, 4.37, 24.56], [-8.29, 2.86, 26.48], [-3.41, 0.02, 26.7], [-4.21, 2.5, 26.73], [-1.25, -11.25, 26.68], [-7.41, 4.4, 28.37], [-5.79, 1.67, 29.59], [-7.56, -1.53, 7.05], [-5.98, -4.42, 7.56], [-6.95, -5.82, 9.53], [-1.91, -8.9, 9.53], [-2.82, -6.42, 9.55], [-9.16, -2.42, 9.57], [-5.99, -4.42, 11.53], [-9.31, -4.41, 12.42], [-7.54, -1.47, 12.42], [-1.09, -7.35, 13.29], [-1.98, -8.83, 15.28], [-6.87, -5.88, 15.28], [-7.68, -3.39, 15.28], [-4.29, -5.43, 15.28], [-1.09, -7.35, 17.26], [-7.54, -1.47, 18.13], [-9.31, -4.41, 18.13], [-5.98, -4.41, 19.0], [-6.87, -5.88, 20.98], [-5.1, -2.94, 20.98], [-2.79, -6.33, 20.98], [-9.18, -2.49, 20.98], [-5.98, -4.41, 22.96], [-9.31, -4.41, 23.84], [-7.54, -1.47, 23.84], [-1.09, -7.32, 24.73], [-2.09, -8.74, 26.67], [-6.74, -5.93, 26.48], [-7.57, -3.43, 26.57], [-4.22, -5.46, 26.76], [-1.14, -7.43, 28.73], [-9.2, -4.24, 28.96], [-5.82, -4.13, 50.54], [-3.16, 0.14, 50.06], [-5.65, -1.03, 50.12], [-3.39, -2.61, 50.14], [-4.07, -1.19, 49.52], [-5.81, -4.09, 48.11], [-7.39, -1.17, 48.05], [-4.1, -1.26, 47.83], [-5.83, -4.12, 46.41], [-6.52, 0.41, 45.89], [-9.12, -1.3, 45.86], [-6.52, -2.68, 45.86], [-4.07, -1.18, 45.3], [-7.4, -1.19, 43.67], [-4.94, -2.79, 43.07], [-2.34, -1.07, 43.1], [-4.93, 0.31, 43.1], [-5.84, -4.13, 42.52], [-7.37, -1.15, 41.1], [-4.07, -1.19, 40.96], [-5.65, 1.72, 40.83], [-7.39, -1.18, 39.41], [-8.29, -2.53, 38.86], [-5.79, -1.3, 38.83], [-8.08, 0.26, 38.82], [-5.84, -4.12, 38.26], [-4.07, -1.19, 36.63], [-6.55, 0.17, 35.97], [-8.97, -1.16, 36.1], [-6.61, -2.6, 36.08], [-7.39, -1.22, 35.49], [-3.93, -1.2, 34.07], [-5.77, -4.09, 33.92], [-7.48, -1.35, 33.8], [-4.08, -1.16, 32.38], [-4.69, -2.65, 31.85], [-2.55, -0.82, 31.73], [-5.17, 0.06, 31.91], [-7.45, -1.36, 31.26], [-0.93, -7.07, 50.54], [-8.05, 3.08, 50.06], [-0.76, -3.97, 50.12], [-8.28, 0.33, 50.14], [-8.96, 1.75, 49.52], [-0.92, -7.03, 48.11], [-2.5, -4.11, 48.05], [-8.99, 1.68, 47.83], [-0.94, -7.06, 46.41], [-1.63, -2.53, 45.89], [-4.23, -4.24, 45.86], [-1.63, -5.62, 45.86], [-8.96, 1.77, 45.3], [-2.51, -4.14, 43.67], [-9.83, 0.16, 43.07], [-7.23, 1.87, 43.1], [-9.82, 3.25, 43.1], [-0.95, -7.07, 42.52], [-2.48, -4.09, 41.1], [-8.96, 1.76, 40.96], [-0.76, -1.22, 40.83], [-2.5, -4.12, 39.41], [-3.4, -5.47, 38.86], [-0.9, -4.24, 38.83], [-3.19, -2.68, 38.82], [-0.95, -7.06, 38.26], [-8.96, 1.75, 36.63], [-1.67, -2.8, 35.97], [-4.1, -4.12, 36.08], [-1.74, -5.57, 36.08], [-2.51, -4.19, 35.47], [-8.95, 1.77, 34.01], [-0.84, -7.03, 33.92], [-2.58, -4.34, 33.79], [-9.03, 1.77, 32.32], [-9.62, 0.28, 31.77], [-7.47, 2.05, 31.69], [-0.32, -2.91, 31.77], [-2.66, -4.45, 31.21], [-5.61, 1.76, 50.54], [-3.37, -5.74, 50.06], [-5.86, -6.91, 50.12], [-3.6, -8.49, 50.14], [-4.28, -7.08, 49.52], [-5.6, 1.79, 48.11], [-7.6, -7.05, 48.05], [-4.31, -7.14, 47.83], [-5.62, 1.76, 46.41], [-6.73, -5.47, 45.89], [-8.91, 4.58, 45.86], [-6.31, 3.2, 45.86], [-4.28, -7.06, 45.3], [-7.61, -7.08, 43.67], [-5.15, -8.67, 43.07], [-2.55, -6.96, 43.1], [-5.14, -5.58, 43.1], [-5.63, 1.75, 42.52], [-7.58, -7.03, 41.1], [-4.28, -7.07, 40.96], [-5.86, -4.16, 40.83], [-7.6, -7.06, 39.41], [-8.08, 3.36, 38.86], [-6.0, -7.18, 38.83], [-8.29, -5.62, 38.82], [-5.63, 1.77, 38.26], [-4.28, -7.08, 36.63], [-6.78, -5.71, 36.05], [-8.83, 4.75, 36.11], [-6.49, 3.27, 36.14], [-7.65, -7.09, 35.56], [-4.45, -7.23, 34.13], [-5.71, 1.83, 33.9], [-7.68, -7.19, 33.87], [-4.29, -7.16, 32.47], [-5.05, -8.52, 31.77], [-2.68, -7.13, 31.96], [-5.04, -5.76, 31.87], [-7.47, -6.92, 31.44], [-0.72, -1.19, 50.54], [-8.26, -2.8, 50.06], [-0.97, -9.86, 50.12], [-8.49, -5.55, 50.14], [-9.17, -4.13, 49.52], [-0.71, -1.15, 48.11], [-2.71, -9.99, 48.05], [-9.2, -4.2, 47.83], [-0.73, -1.18, 46.41], [-1.84, -8.41, 45.89], [-4.02, 1.64, 45.86], [-1.42, 0.26, 45.86], [-9.17, -4.12, 45.3], [-2.72, -10.02, 43.67], [-10.04, -5.73, 43.07], [-7.44, -4.01, 43.1], [-10.03, -2.63, 43.1], [-0.74, -1.19, 42.52], [-2.69, -9.97, 41.1], [-9.17, -4.13, 40.96], [-0.97, -7.1, 40.83], [-2.71, -10.01, 39.41], [-3.19, 0.41, 38.86], [-1.11, -10.13, 38.83], [-3.4, -8.56, 38.82], [-0.74, -1.18, 38.26], [-9.17, -4.14, 36.63], [-1.88, -8.64, 36.01], [-3.92, 1.8, 36.04], [-1.57, 0.35, 36.07], [-2.74, -10.02, 35.48], [-9.13, -4.16, 34.14], [-0.83, -1.18, 33.89], [-2.73, -10.07, 33.79], [-9.15, -4.16, 32.46], [-9.93, -5.55, 31.87], [-7.57, -4.13, 31.84], [-9.95, -2.81, 31.86], [-2.6, -9.86, 31.31]], "largest_force_eV_per_A": 0.024}, "notes_on_the_results": {"warnings": ["TlInSe₂'s bare levels, and so the dipole, are those of its partly filled plane, and may be far from a real surface's. So may the line-up, where the crystals hardly bond.", "The joined cell has rearranged, moving an atom of Tl in TlInSe₂ by 3.5 Å, and another search could end elsewhere.", "The comparison with measurements had no search of the whole zone, and took every spin–orbit shift from r²SCAN, so it doesn't test how the edges of TlInSe₂ are found here."]}, "run_times": ["structure search with the learned potential PET-MAD and D3 (252 atoms): 796 s on 16 vCPUs (AMD EPYC).", "r²SCAN+rVV10 potentials and edges of a bulk crystal in our DFT code, 2 runs (8 to 13 atoms): 6 to 8 s each on 16 vCPUs (AMD EPYC).", "HSE06 band edges of a bulk crystal in our DFT code, 2 runs (8 to 13 atoms): 15 to 34 s each on 16 vCPUs (AMD EPYC, Intel Xeon).", "r²SCAN+rVV10 relaxation of a slab in our DFT code, 3 runs (96 to 252 atoms): 140 to 903 s each on 16 vCPUs (AMD EPYC, Intel Xeon).", "r²SCAN+rVV10 single point of a slab in our DFT code, 3 runs (96 to 252 atoms): 57 to 406 s each on 16 vCPUs (Intel Xeon).", "HSE06 band edges of TlInSe₂, at listed points and over the zone, in our DFT code (8 atoms): 14 s on 16 vCPUs (AMD EPYC).", "HSE06 band edges of TlInSe₂ over the zone, without and with spin–orbit coupling, each started from r²SCAN, in our DFT code (8 atoms): 82 s on 16 vCPUs (Intel Xeon).", "HSE06 band edges of Ba₃As₂O₈, at listed points and over the zone, in our DFT code (13 atoms): 21 s on 16 vCPUs (Intel Xeon)."]}